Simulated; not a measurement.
{"material": "P4/nmm SnO(001) on P6₃mc GaN(11-20)", "family": "junctions of semiconductors and insulators", "design": {"substrate": "GaN", "film": "SnO", "fit": 1}, "method": "One abrupt interface between two stoichiometric slabs in vacuum, at 0 K, with the film strained to the substrate. Indices are on the axes of each space group's standard setting. Each crystal was relaxed beforehand in r²SCAN+rVV10 in VASP. The learned potential PET-MAD ranked its faces and endings, and with D3 chose the arrangement, and but for magnetic metals and some other magnets set the film's thinning and inner displacements and each slab's far face, which DFT holds as they are. r²SCAN+rVV10 in our DFT code (PAW, 480 eV, dipole correction) relaxed up to 6 Å on each side of the interface, and the same atoms of each slab alone, for up to three pairs of endings. The values are those of the pair with the highest work of separation less the cost of its two cuts, which is the potential's less what the bare slabs gain in DFT. Band edges are those of the unstrained bulk crystals in HSE06, plus any spin–orbit shift from r²SCAN in VASP, lined up by the atoms' potentials in each slab's middle, and followed to the interface along any field there.", "check_against_measurements": {"summary": "The valence offsets were compared with published measurements on 103 pairs, whatever face was measured, and the conduction offsets on 40, many of them derived from measured gaps. They were 0.91 and 0.93 eV off (root mean square). Half of the valence offsets were within 0.38 eV, but 19 missed by over 1 eV, and the worst by 3.9 eV. Sorted afterwards, those with a face that is said to be made neutral by a partly filled plane, or with a warning of a field, did no better than predicting no change, and those with a gap of over 6 eV were about 1.2 eV off. The work and the dipole are unchecked. About a fifth of the library was added after this comparison: most of its magnets, ordered alloys and semimetals, every crystal of over 24 atoms, and those with Pr, Nd or a noble gas.", "properties": {"valence offset": {"bar": "missed, with a mean error in a change of 0.92 eV, against a bar of 0.35 and 1.76 for predicting no change", "least_change_taken_as_resolved": "0.95 eV"}, "conduction offset": {"bar": "missed, with a mean error in a change of 0.70 eV, against a bar of 0.35 and 1.42 for predicting no change", "least_change_taken_as_resolved": "0.95 eV"}}}, "warnings": ["Nothing tests how far the two crystals would react in time, or whether this interface could be grown. Other faces, endings or oxygen contents can give very different values."], "caution": "Some of these results are doubtful; see the notes after them.", "substrate": {"formula": "GaN", "space_group": "P6_3mc", "lattice_lengths_A": [3.182, 3.182, 5.183], "face": "(11-20)", "cells_in_the_ending": 1, "outer_planes_before_relaxing": "Ga₂N₂, Ga₂N₂ at 1.6 Å", "on_the_relaxed_bare_face": "each element's outermost atom lies at a depth of 0.0 Å for N and 0.2 Å for Ga", "hse06_gap_eV": 3.2, "r2scan_rvv10_gap_without_spin_orbit_coupling_eV": 2.32, "spin_orbit_coupling_included": true, "bare_ionisation_energy_eV": 6.63, "bare_electron_affinity_eV": 3.43}, "film": {"formula": "SnO", "space_group": "P4/nmm", "lattice_lengths_A": [3.797, 3.797, 4.771], "face": "(001)", "cells_in_the_ending": 1, "outer_planes_before_relaxing": "Sn, O₂ at 1.2 Å, Sn at 2.3 Å", "on_the_relaxed_bare_face": "each element's outermost atom lies at a depth of 0.0 Å for Sn and 1.2 Å for O", "note": "The lattice lengths are the unstrained crystal's, and the bare levels the strained film's.", "hse06_gap_eV": 0.24, "r2scan_rvv10_gap_without_spin_orbit_coupling_eV": -0.01, "spin_orbit_coupling_included": true, "bare_ionisation_energy_eV": 4.36, "bare_electron_affinity_eV": 4.11}, "fit": "2 cells of SnO(001) on 1 of GaN(11-20), with [1-10] along [0001], in 28.6 Å² and 88 atoms; the film is strained by +2.6% and −3.5% in the plane and +0.7% along its normal", "values": {"valence_offset_eV": 1.18, "conduction_offset_eV": -1.78, "work_of_separation_J_per_m2": 0.84, "shortest_distance_across_A": 2.73, "interface_dipole_eV": -1.09, "alignment": "straddling (type I), with the lower conduction edge in SnO and the higher valence edge in SnO"}, "standard_errors": {}, "definitions": {"valence_offset_eV": "The film's valence edge less the substrate's.", "conduction_offset_eV": "The film's conduction edge less the substrate's.", "work_of_separation_J_per_m2": "The energy to part the interface into two relaxed slabs, with the film still strained.", "shortest_distance_across_A": "The shortest distance between an atom of the substrate and one of the film.", "interface_dipole_eV": "How far joining raises the film's levels against the substrate's, from where a common vacuum level puts them."}, "search": ["the learned potential PET-MAD, with D3's dispersion, relaxed 32 placings, and has a work of separation of 0.82 J/m² for this one", "GaN ends, before relaxing and in one cell of its face, in Ga₂N₂, Ga₂N₂ at 1.6 Å", "SnO ends, before relaxing and in one cell of its face, in Sn, O₂ at 1.2 Å, Sn at 2.3 Å"], "other_endings": [], "bonding": "shortest distance across 2.73 Å (Sn–Ga, the film's atom first); contacts within 1.17 times their covalent radii and 0.7 Å of both atoms' shortest: Sn–Ga 7.0 per nm² at 2.73 Å", "structure": {"cell_A": [[5.183, 0.0, 0.0], [0.0, 5.512, 0.0], [0.0, 0.0, 56.0]], "symbols": "Ga Ga N N Ga Ga N N Ga Ga N N Ga Ga N N Ga Ga N N Ga Ga N N Ga Ga N N Ga Ga N N Ga Ga N N Ga Ga N N Ga Ga N N Ga Ga N N Sn O O Sn Sn O O Sn Sn O O Sn Sn O O Sn Sn O O Sn Sn O O Sn Sn O O Sn Sn O O Sn Sn O O Sn Sn O O Sn", "substrate_atoms": 48, "positions_from_the_learned_potential_A": [[5.06, 0.73, 7.52], [2.46, 4.78, 7.52], [3.25, 0.93, 7.29], [0.66, 4.57, 7.29], [5.18, 3.65, 8.84], [2.59, 1.86, 8.84], [3.23, 3.68, 8.88], [0.64, 1.84, 8.88], [5.18, 0.91, 10.5], [2.59, 4.6, 10.5], [3.22, 0.93, 10.47], [0.63, 4.58, 10.47], [5.18, 3.67, 12.06], [2.59, 1.84, 12.06], [3.23, 3.67, 12.06], [0.64, 1.84, 12.06], [5.18, 0.92, 13.66], [2.59, 4.59, 13.66], [3.23, 0.92, 13.66], [0.64, 4.59, 13.66], [5.18, 3.67, 15.25], [2.59, 1.84, 15.25], [3.23, 3.67, 15.25], [0.64, 1.84, 15.25], [5.18, 0.92, 16.84], [2.59, 4.59, 16.84], [3.23, 0.92, 16.84], [0.64, 4.59, 16.84], [5.18, 3.67, 18.43], [2.59, 1.84, 18.43], [3.23, 3.67, 18.43], [0.64, 1.84, 18.43], [0.0, 0.92, 20.02], [2.59, 4.6, 20.02], [3.23, 0.92, 20.01], [0.64, 4.6, 20.01], [0.0, 3.67, 21.59], [2.59, 1.85, 21.59], [3.23, 3.68, 21.61], [0.64, 1.83, 21.61], [0.01, 0.9, 23.23], [2.6, 4.61, 23.23], [3.24, 0.92, 23.17], [0.65, 4.59, 23.18], [5.11, 3.56, 24.63], [2.51, 1.96, 24.62], [3.24, 3.71, 24.8], [0.65, 1.81, 24.8], [3.62, 4.14, 48.71], [2.33, 0.0, 47.54], [2.33, 2.76, 47.54], [1.03, 4.14, 46.38], [3.62, 4.13, 43.8], [2.33, 5.5, 42.64], [2.33, 2.75, 42.64], [1.03, 4.13, 41.48], [3.62, 4.13, 38.99], [2.33, 5.5, 37.84], [2.33, 2.75, 37.84], [1.03, 4.13, 36.68], [3.62, 4.13, 34.19], [2.33, 5.5, 33.03], [2.33, 2.75, 33.03], [1.03, 4.13, 31.87], [3.6, 4.11, 29.31], [2.3, 5.5, 28.18], [2.28, 2.78, 28.14], [1.06, 4.18, 27.02], [1.03, 1.38, 48.71], [4.92, 2.76, 47.54], [4.92, 0.0, 47.54], [3.62, 1.38, 46.38], [1.03, 1.37, 43.8], [4.92, 2.75, 42.64], [4.92, 5.51, 42.64], [3.62, 1.37, 41.48], [1.03, 1.37, 38.99], [4.92, 2.75, 37.84], [4.92, 5.51, 37.84], [3.62, 1.37, 36.68], [1.03, 1.37, 34.19], [4.92, 2.75, 33.03], [4.92, 5.51, 33.03], [3.62, 1.37, 31.87], [1.01, 1.41, 29.31], [4.88, 2.74, 28.14], [4.89, 0.02, 28.18], [3.65, 1.34, 27.02]], "relaxed_positions_A": [[5.06, 0.73, 7.52], [2.46, 4.78, 7.52], [3.25, 0.93, 7.29], [0.66, 4.57, 7.29], [5.18, 3.65, 8.84], [2.59, 1.86, 8.84], [3.23, 3.68, 8.88], [0.64, 1.84, 8.88], [5.18, 0.91, 10.5], [2.59, 4.6, 10.5], [3.22, 0.93, 10.47], [0.63, 4.58, 10.47], [5.18, 3.67, 12.06], [2.59, 1.84, 12.06], [3.23, 3.67, 12.06], [0.64, 1.84, 12.06], [5.18, 0.92, 13.66], [2.59, 4.59, 13.66], [3.23, 0.92, 13.66], [0.64, 4.59, 13.66], [5.18, 3.67, 15.25], [2.59, 1.84, 15.25], [3.23, 3.67, 15.25], [0.64, 1.84, 15.25], [5.18, 0.92, 16.84], [2.59, 4.59, 16.84], [3.23, 0.92, 16.84], [0.64, 4.59, 16.84], [5.18, 3.67, 18.43], [2.59, 1.84, 18.43], [3.23, 3.67, 18.43], [0.64, 1.84, 18.43], [-0.0, 0.92, 20.02], [2.59, 4.59, 20.02], [3.23, 0.92, 20.02], [0.64, 4.59, 20.02], [-0.01, 3.67, 21.59], [2.58, 1.85, 21.59], [3.22, 3.68, 21.61], [0.63, 1.83, 21.61], [-0.0, 0.91, 23.23], [2.59, 4.61, 23.23], [3.23, 0.92, 23.19], [0.64, 4.59, 23.19], [5.09, 3.56, 24.63], [2.5, 1.96, 24.63], [3.23, 3.7, 24.81], [0.63, 1.81, 24.81], [3.64, 4.14, 48.63], [2.34, 0.01, 47.46], [2.34, 2.77, 47.46], [1.05, 4.14, 46.3], [3.64, 4.14, 43.72], [2.34, 5.51, 42.56], [2.34, 2.76, 42.56], [1.04, 4.13, 41.4], [3.64, 4.14, 38.91], [2.34, 5.51, 37.76], [2.34, 2.76, 37.76], [1.04, 4.13, 36.6], [3.64, 4.14, 34.11], [2.34, 5.51, 32.95], [2.34, 2.76, 32.95], [1.04, 4.13, 31.79], [3.62, 4.1, 29.3], [2.32, 5.5, 28.19], [2.31, 2.79, 28.12], [1.1, 4.19, 27.01], [1.05, 1.39, 48.63], [4.93, 2.77, 47.46], [4.93, 0.01, 47.46], [3.64, 1.39, 46.3], [1.05, 1.38, 43.72], [4.93, 2.75, 42.56], [4.93, 5.51, 42.56], [3.64, 1.38, 41.4], [1.05, 1.38, 38.91], [4.93, 2.75, 37.76], [4.93, 5.51, 37.76], [3.64, 1.38, 36.6], [1.05, 1.38, 34.11], [4.93, 2.75, 32.95], [4.93, 5.51, 32.95], [3.64, 1.38, 31.79], [1.03, 1.41, 29.3], [4.9, 2.73, 28.12], [4.92, 0.02, 28.19], [3.69, 1.33, 27.01]], "largest_force_eV_per_A": 0.063}, "notes_on_the_results": {"warnings": ["r²SCAN all but closes SnO's gap, so its edges are less sure."]}, "run_times": ["structure search with the learned potential PET-MAD and D3 (88 atoms): 159 s on 16 vCPUs (AMD EPYC).", "r²SCAN+rVV10 potentials and edges of a bulk crystal in our DFT code, 2 runs (4 atoms): 6 to 7 s each on 16 vCPUs (Intel Xeon).", "HSE06 band edges of a bulk crystal in our DFT code, 2 runs (4 atoms): 8 to 9 s each on 16 vCPUs (AMD EPYC, Intel Xeon).", "r²SCAN+rVV10 relaxation of a slab in our DFT code, 3 runs (40 to 88 atoms): 41 to 235 s each on 16 vCPUs (AMD EPYC, Intel Xeon).", "r²SCAN+rVV10 single point of a slab in our DFT code, 3 runs (40 to 88 atoms): 13 to 68 s each on 16 vCPUs (AMD EPYC, Intel Xeon)."]}